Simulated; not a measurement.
{"formula": "Ag6GeO4(SeO4)", "space_group": "I4_1/amd", "property": "orbital make-up of the electronic states", "method": {"name": "r²SCAN, with Löwdin's projections of the states", "program": "our DFT code", "known_error": "In our tests on 61 crystals, our DFT code and VASP agreed within 0.05 eV on a centre and 1 point on a share nine times in ten, but another choice of orbitals often changes a share by 10 to 60% of itself, and typically moves a centre by 0.1 eV, or by 0.3 for an early metal's d and 0.7 for a metal's p."}, "notes": ["Our DFT code projects the states on free atoms' orbitals, made orthogonal by Löwdin's method, and our own script averages over energy, so counts and shares are approximate.", "A shell's centre is the mean energy of the middle 80% of its filled states, over all its element's atoms, and its marks are the means around their 10% and 90% points. Its count includes its share of the bonds, so a formally empty shell has one too.", "What a shell has below the lowest energy that is counted, as in the 2s bands of N, O and F, is left out, so its count can be short.", "Energies are from the Fermi level, and states are counted down to −12 eV, or −17 for Ge 4s. A shell may have gaps between its marks, so its centre is a mean and needn't be a level. Weight in a distant band can pull a mark far out, and the centre too.", "Densities of states are of both spins, and are converged to about 5%, except beside narrow peaks and in dips. Those at the Fermi level are averaged over about 0.1 eV, so beside a steep edge they take in its tail.", "The rest of the states lies in shells that aren't named, such as most elements' outer s, or in no orbital, as between the atoms. Most metals' empty p shells aren't projected on, so their neighbours' counts and shares take in part of that weight.", "These states are calculated without spin–orbit coupling, which would split Se 4p.", "The remaining notes are on the crystal's structure and ground state.", "r²SCAN puts Cu's and Ag's filled d levels too high, so such a compound's gap is typically 0.8 to 1.5 eV too narrow, and can close."], "values": {"filled_shells": {"Ag 4d": {"electrons_per_atom": 9.8, "centre_eV": -2.94, "lower_mark_eV": -4.6, "upper_mark_eV": -1.6}, "Ge 4s": {"electrons_per_atom": 0.5, "centre_eV": -8.36, "lower_mark_eV": -8.4, "upper_mark_eV": -6.5}, "Ge 4p": {"electrons_per_atom": 1.0, "centre_eV": -5.54, "lower_mark_eV": -6.3, "upper_mark_eV": -2.5}, "Se 4p": {"electrons_per_atom": 1.4, "centre_eV": -7.33, "lower_mark_eV": -7.7, "upper_mark_eV": -4.8}, "O 2p": {"electrons_per_atom": 5.0, "centre_eV": -4.2, "lower_mark_eV": -7.3, "upper_mark_eV": -1.5}}, "states_at_the_fermi_level_per_eV_per_atom": 0.03, "mean_states_per_eV_per_atom_in_ranges_from_the_fermi_level": {"−1.5 to 0 eV": 0.36, "−0.3 to 0 eV": 0.1, "0 to 0.3 eV": 0.023, "0 to 1.5 eV": 0.055}, "shares_at_the_fermi_level_percent": {"Ag 4d": 43, "O 2p": 38, "Ge 4s": 1, "the rest": 18}, "states_at_the_fermi_level_per_eV_per_atom_of_its_element": {"Ag 4d": 0.034, "Ge 4s": 0.003, "Ge 4p": 0.0, "Se 4p": 0.0, "O 2p": 0.023}}, "structure": {"origin_choice": 2, "cell": {"a": 7.08, "c": 18.338}, "sites": [["Ag", "8e", 0, 0.25, 0.1104], ["Ag", "16f", 0.2047, 0, 0], ["Ge", "4a", 0, 0.75, 0.125], ["Se", "4b", 0, 0.25, 0.375], ["O", "16h", 0, 0.0455, 0.8201], ["O", "16h", 0, 0.0582, 0.4262]], "relaxed_in": "r²SCAN", "starting_structure": "a guess, made by putting other elements into another crystal's structure, and relaxing or resizing it with learned potentials"}, "ground_state": {"method": "r²SCAN", "program": "our DFT code", "energy_above_hull_meV_per_atom": 0, "magnetic_order": "none"}, "notes_on_the_results": {"notes": ["Within 1.5 eV of the Fermi level the density of states, per eV and atom and averaged over about 0.1 eV, is highest (0.94) at the lower end of that range. Within 1.5 eV of the Fermi level it is lowest (0.020) at +0.10 eV."]}, "run_times": {"this_property": ["Our DFT code, r²SCAN single point with density of states (32 atoms, 6×6×6 k-mesh, 10×10×10 k-mesh for the density of states): 71 s on 16 vCPUs (AMD EPYC)."]}}